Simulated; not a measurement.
{"material": "C2/c LaNbO₄(22-1) on Pnma YCuS₂(001)", "family": "junctions of semiconductors and insulators", "design": {"substrate": "YCuS2", "film": "LaNbO4", "fit": 1}, "method": "One abrupt interface between two stoichiometric slabs in vacuum, at 0 K, with the film strained to the substrate. Indices are on the axes of each space group's standard setting. Each crystal was relaxed beforehand in r²SCAN+rVV10 in VASP. The learned potential PET-MAD ranked its faces and endings, and with D3 chose the arrangement, and but for magnetic metals and some other magnets set the film's thinning and inner displacements and each slab's far face, which DFT holds as they are. r²SCAN+rVV10 in our DFT code (PAW, 480 eV, dipole correction) relaxed up to 6 Å on each side of the interface, and the same atoms of each slab alone, for up to three pairs of endings. The values are those of the pair with the highest work of separation less the cost of its two cuts, which is the potential's less what the bare slabs gain in DFT. Band edges are those of the unstrained bulk crystals in HSE06, plus any spin–orbit shift from r²SCAN in VASP, lined up by the atoms' potentials in each slab's middle, and followed to the interface along any field there.", "check_against_measurements": {"summary": "The valence offsets were compared with published measurements on 103 pairs, whatever face was measured, and the conduction offsets on 40, many of them derived from measured gaps. They were 0.91 and 0.93 eV off (root mean square). Half of the valence offsets were within 0.38 eV, but 19 missed by over 1 eV, and the worst by 3.9 eV. Sorted afterwards, those with a face that is said to be made neutral by a partly filled plane, or with a warning of a field, did no better than predicting no change, and those with a gap of over 6 eV were about 1.2 eV off. The work and the dipole are unchecked. About a fifth of the library was added after this comparison: most of its magnets, ordered alloys and semimetals, every crystal of over 24 atoms, and those with Pr, Nd or a noble gas.", "properties": {"valence offset": {"bar": "missed, with a mean error in a change of 0.92 eV, against a bar of 0.35 and 1.76 for predicting no change", "least_change_taken_as_resolved": "0.95 eV"}, "conduction offset": {"bar": "missed, with a mean error in a change of 0.70 eV, against a bar of 0.35 and 1.42 for predicting no change", "least_change_taken_as_resolved": "0.95 eV"}}}, "known_limit": "Our DFT code often warns that a k-mesh, which is shifted off Γ, lacks the crystal's symmetry. For 107 bulk crystals with that warning, the HSE06 gaps were within 0.1 eV of VASP's. Its effect on the slabs is untested.", "warnings": ["Nothing tests how far the two crystals would react in time, or whether this interface could be grown. Other faces, endings or oxygen contents can give very different values."], "caution": "Some of these results are doubtful; see the notes after them.", "substrate": {"formula": "YCuS2", "space_group": "Pnma", "lattice_lengths_A": [13.398, 3.93, 6.229], "face": "(001)", "cells_in_the_ending": 1, "outer_planes_before_relaxing": "Cu, S₂ at 0.8 Å, Y₂ at 2.3 Å (the cut goes through a plane of S₄, and leaves it partly filled, with S₂)", "on_the_relaxed_bare_face": "each element's outermost atom lies at a depth of 0.0 Å for Cu, 0.3 Å for S and 1.8 Å for Y", "hse06_gap_eV": 2.65, "r2scan_rvv10_gap_without_spin_orbit_coupling_eV": 1.89, "spin_orbit_coupling_included": true, "bare_ionisation_energy_eV": 6.17, "bare_electron_affinity_eV": 3.51}, "film": {"formula": "LaNbO4", "space_group": "C2/c", "lattice_lengths_A": [7.321, 11.467, 5.193], "face": "(22-1)", "cells_in_the_ending": 1, "outer_planes_before_relaxing": "O, O₃ at 1.1 Å, La₂Nb₂ at 1.7 Å, O₃ at 2.3 Å (the cut goes through a plane of O₂, and leaves it partly filled, with O)", "on_the_relaxed_bare_face": "each element's outermost atom lies at a depth of 0.0 Å for O, 1.6 Å for Nb and 1.7 Å for La", "note": "The lattice lengths are the unstrained crystal's, and the bare levels the strained film's.", "hse06_gap_eV": 5.26, "r2scan_rvv10_gap_without_spin_orbit_coupling_eV": 4.21, "spin_orbit_coupling_included": true, "bare_ionisation_energy_eV": 7.69, "bare_electron_affinity_eV": 2.42}, "fit": "2 cells of LaNbO₄(22-1) on 2 of YCuS₂(001), with [102] along [010], in 105.3 Å² and 240 atoms; the film is strained by +1.1% and −2.8% in the plane and +1.3% along its normal", "values": {"valence_offset_eV": -1.88, "conduction_offset_eV": 0.73, "work_of_separation_J_per_m2": 0.62, "shortest_distance_across_A": 1.96, "interface_dipole_eV": -0.36, "alignment": "straddling (type I), with the lower conduction edge in YCuS₂ and the higher valence edge in YCuS₂"}, "standard_errors": {}, "definitions": {"valence_offset_eV": "The film's valence edge less the substrate's.", "conduction_offset_eV": "The film's conduction edge less the substrate's.", "work_of_separation_J_per_m2": "The energy to part the interface into two relaxed slabs, with the film still strained.", "shortest_distance_across_A": "The shortest distance between an atom of the substrate and one of the film.", "interface_dipole_eV": "How far joining raises the film's levels against the substrate's, from where a common vacuum level puts them."}, "search": ["the learned potential PET-MAD, with D3's dispersion, relaxed 32 placings, and has a work of separation of 0.66 J/m² for this one", "YCuS₂ ends, before relaxing and in one cell of its face, in Cu, S₂ at 0.8 Å, Y₂ at 2.3 Å (the cut goes through a plane of S₄, and leaves it partly filled, with S₂)", "LaNbO₄ ends, before relaxing and in one cell of its face, in O, O₃ at 1.1 Å, La₂Nb₂ at 1.7 Å, O₃ at 2.3 Å (the cut goes through a plane of O₂, and leaves it partly filled, with O)"], "other_endings": [], "bonding": "shortest distance across 1.96 Å (O–Cu, the film's atom first); contacts within 1.17 times their covalent radii and 0.7 Å of both atoms' shortest: O–Cu 1.9 per nm² at 1.96–2.06 Å, O–Y 0.9 per nm² at 2.14 Å, Nb–S 1.9 per nm² at 2.66–3.07 Å, La–S 1.9 per nm² at 2.95–3.08 Å", "structure": {"cell_A": [[7.86, 0.0, 0.0], [0.0, 13.398, 0.0], [0.0, 0.0, 53.76]], "symbols": "Cu S S Y Y Cu S S S S Cu Y Y Cu S S S S Cu Y Y Cu S S S S Cu Y Y Cu S S S S Cu Y Y Cu S S S S Cu Y Y S S Cu Cu S S Y Y Cu S S S S Cu Y Y Cu S S S S Cu Y Y Cu S S S S Cu Y Y Cu S S S S Cu Y Y Cu S S S S Cu Y Y S S Cu O O O O Nb La La Nb O O O O O O O O Nb La La Nb O O O O O O O O Nb La La Nb O O O O O O O O Nb La La Nb O O O O O O O O Nb La La Nb O O O O O O O O Nb La La Nb O O O O O O O O Nb La La Nb O O O O O O O O Nb La La Nb O O O O O O O O Nb La La Nb O O O O O O O O Nb La La Nb O O O O O O O O Nb La La Nb O O O O O O O O Nb La La Nb O O O O", "substrate_atoms": 96, "positions_from_the_learned_potential_A": [[2.94, 6.17, 7.29], [0.98, 7.31, 7.68], [2.94, 3.99, 7.58], [2.94, 8.26, 9.36], [0.98, 4.75, 9.1], [0.98, 0.52, 10.43], [0.98, 9.41, 10.72], [2.94, 6.09, 10.82], [2.95, 12.85, 10.8], [0.98, 2.71, 10.87], [0.98, 7.27, 11.61], [0.98, 11.58, 12.34], [2.95, 1.8, 12.43], [2.95, 6.09, 13.16], [2.95, 10.66, 13.88], [0.98, 0.51, 13.93], [0.98, 7.21, 13.95], [2.95, 3.96, 14.01], [2.95, 12.78, 14.73], [2.95, 8.49, 15.47], [0.98, 4.91, 15.53], [0.98, 0.62, 16.26], [0.98, 9.43, 16.99], [2.95, 6.18, 17.04], [2.95, 12.88, 17.07], [0.98, 2.73, 17.12], [0.98, 7.32, 17.85], [0.98, 11.6, 18.59], [2.95, 1.79, 18.64], [2.95, 6.08, 19.38], [2.95, 10.66, 20.1], [0.98, 0.51, 20.16], [0.98, 7.21, 20.18], [2.95, 3.96, 20.24], [2.97, 12.76, 21.01], [2.95, 8.48, 21.65], [0.98, 4.9, 21.77], [1.19, 0.76, 22.46], [0.99, 9.37, 23.2], [2.95, 6.14, 23.34], [2.98, 12.93, 23.33], [1.07, 2.81, 23.5], [0.98, 7.2, 23.71], [1.02, 11.56, 24.7], [2.92, 2.18, 25.38], [2.93, 10.6, 26.41], [0.96, 0.46, 26.15], [2.99, 12.8, 26.72], [6.87, 6.17, 7.29], [4.91, 7.31, 7.68], [6.87, 3.99, 7.58], [6.87, 8.26, 9.36], [4.91, 4.75, 9.1], [4.91, 0.52, 10.43], [4.91, 9.41, 10.72], [6.87, 6.09, 10.82], [6.88, 12.85, 10.8], [4.91, 2.71, 10.87], [4.91, 7.27, 11.61], [4.91, 11.58, 12.34], [6.88, 1.8, 12.43], [6.88, 6.09, 13.16], [6.88, 10.66, 13.88], [4.91, 0.51, 13.93], [4.91, 7.21, 13.95], [6.88, 3.96, 14.01], [6.88, 12.78, 14.73], [6.88, 8.49, 15.47], [4.91, 4.91, 15.53], [4.91, 0.62, 16.26], [4.91, 9.43, 16.99], [6.88, 6.18, 17.04], [6.88, 12.88, 17.07], [4.91, 2.73, 17.12], [4.91, 7.32, 17.85], [4.91, 11.6, 18.59], [6.88, 1.79, 18.64], [6.88, 6.08, 19.38], [6.88, 10.66, 20.1], [4.91, 0.51, 20.16], [4.91, 7.21, 20.18], [6.88, 3.96, 20.24], [6.88, 12.82, 20.88], [6.87, 8.49, 21.66], [4.91, 4.88, 21.78], [4.83, 0.71, 22.51], [4.9, 9.41, 23.22], [6.87, 6.16, 23.32], [6.86, 12.84, 23.19], [4.82, 2.8, 23.52], [4.91, 7.23, 23.69], [4.9, 11.56, 24.79], [6.89, 1.6, 24.62], [6.91, 10.6, 26.17], [5.02, 0.61, 26.4], [6.93, 12.74, 26.85], [3.97, 10.78, 46.47], [6.51, 12.46, 45.54], [4.46, 8.1, 45.4], [7.79, 8.29, 45.26], [6.14, 7.41, 44.86], [0.08, 10.62, 44.78], [2.27, 7.32, 44.74], [4.09, 10.44, 44.78], [2.36, 9.63, 44.36], [5.88, 9.97, 44.07], [3.68, 12.17, 44.07], [0.65, 12.59, 43.47], [5.9, 7.23, 43.02], [2.62, 7.7, 42.47], [0.52, 10.06, 42.44], [3.95, 10.18, 42.07], [2.25, 9.42, 41.84], [4.27, 12.6, 41.74], [6.2, 9.2, 41.65], [0.36, 12.42, 41.63], [6.52, 11.64, 41.24], [2.05, 11.79, 41.01], [0.07, 7.44, 41.01], [4.67, 7.85, 40.3], [2.04, 9.21, 40.01], [6.71, 9.65, 39.31], [4.64, 11.98, 39.3], [0.21, 12.14, 39.05], [6.36, 11.37, 38.72], [0.5, 7.87, 38.63], [2.45, 11.13, 38.56], [4.45, 7.62, 38.47], [2.73, 6.86, 38.14], [6.17, 7.02, 37.89], [4.1, 9.34, 37.88], [0.91, 9.78, 37.18], [6.15, 11.15, 36.89], [2.96, 11.59, 36.19], [0.88, 7.21, 36.18], [4.32, 7.37, 35.93], [2.61, 6.6, 35.6], [4.6, 9.8, 35.5], [6.56, 6.36, 35.44], [0.69, 9.56, 35.35], [6.84, 8.79, 35.02], [2.42, 8.95, 34.77], [0.35, 11.28, 34.76], [5.02, 11.71, 34.06], [2.4, 6.38, 33.77], [6.99, 6.79, 33.06], [5.0, 9.11, 33.05], [0.54, 9.29, 32.8], [6.69, 8.51, 32.42], [0.85, 11.68, 32.38], [2.77, 8.3, 32.32], [4.77, 11.46, 32.24], [3.05, 10.7, 32.15], [6.49, 10.86, 31.6], [4.41, 6.5, 31.52], [1.18, 6.92, 31.01], [6.46, 8.29, 30.6], [3.08, 8.6, 29.99], [1.54, 10.9, 29.5], [4.5, 11.27, 29.8], [3.24, 10.15, 28.99], [4.82, 7.03, 29.16], [6.97, 10.14, 29.07], [0.97, 6.74, 29.16], [7.14, 12.66, 28.92], [2.7, 13.24, 28.6], [0.63, 8.36, 28.44], [4.87, 9.13, 28.25], [3.97, 4.08, 46.47], [6.51, 5.76, 45.54], [4.46, 1.4, 45.4], [7.79, 1.59, 45.26], [6.14, 0.71, 44.86], [0.08, 3.92, 44.78], [2.27, 0.62, 44.74], [4.09, 3.74, 44.78], [2.36, 2.93, 44.36], [5.88, 3.28, 44.07], [3.68, 5.47, 44.07], [0.65, 5.89, 43.47], [5.9, 0.53, 43.02], [2.62, 1.0, 42.47], [0.52, 3.36, 42.44], [3.95, 3.48, 42.07], [2.25, 2.72, 41.84], [4.27, 5.9, 41.74], [6.2, 2.5, 41.65], [0.36, 5.72, 41.63], [6.52, 4.95, 41.24], [2.05, 5.09, 41.01], [0.07, 0.74, 41.01], [4.67, 1.15, 40.3], [2.04, 2.51, 40.01], [6.71, 2.95, 39.31], [4.64, 5.28, 39.3], [0.21, 5.44, 39.05], [6.36, 4.67, 38.72], [0.5, 1.17, 38.63], [2.45, 4.43, 38.56], [4.45, 0.93, 38.47], [2.73, 0.16, 38.14], [6.17, 0.32, 37.89], [4.1, 2.64, 37.88], [0.91, 3.08, 37.18], [6.15, 4.45, 36.89], [2.96, 4.89, 36.19], [0.88, 0.52, 36.18], [4.32, 0.67, 35.93], [2.61, 13.3, 35.6], [4.6, 3.1, 35.5], [6.56, 13.06, 35.44], [0.69, 2.86, 35.35], [6.84, 2.09, 35.02], [2.42, 2.25, 34.77], [0.35, 4.58, 34.76], [5.02, 5.02, 34.06], [2.4, 13.08, 33.77], [7.04, 0.09, 33.07], [5.0, 2.42, 33.09], [0.53, 2.61, 32.8], [6.69, 1.8, 32.49], [0.84, 5.04, 32.39], [2.79, 1.64, 32.31], [4.77, 4.84, 32.25], [3.09, 4.05, 32.05], [6.46, 4.24, 31.55], [4.43, 13.22, 31.69], [1.25, 0.23, 31.02], [6.4, 1.66, 30.66], [3.35, 2.21, 29.88], [1.25, 4.31, 29.91], [4.62, 4.52, 29.29], [2.9, 3.8, 29.0], [4.85, 0.23, 29.41], [6.91, 3.62, 29.29], [0.96, 0.2, 29.18], [7.16, 5.9, 28.75], [2.59, 6.03, 28.46], [0.55, 1.91, 28.72], [2.83, 3.31, 27.2]], "relaxed_positions_A": [[2.94, 6.17, 7.29], [0.98, 7.31, 7.68], [2.94, 3.99, 7.58], [2.94, 8.26, 9.36], [0.98, 4.75, 9.1], [0.98, 0.52, 10.43], [0.98, 9.41, 10.72], [2.94, 6.09, 10.82], [2.95, 12.85, 10.8], [0.98, 2.71, 10.87], [0.98, 7.27, 11.61], [0.98, 11.58, 12.34], [2.95, 1.8, 12.43], [2.95, 6.09, 13.16], [2.95, 10.66, 13.88], [0.98, 0.51, 13.93], [0.98, 7.21, 13.95], [2.95, 3.96, 14.01], [2.95, 12.78, 14.73], [2.95, 8.49, 15.47], [0.98, 4.91, 15.53], [0.98, 0.62, 16.26], [0.98, 9.43, 16.99], [2.95, 6.18, 17.04], [2.95, 12.88, 17.07], [0.98, 2.73, 17.12], [0.98, 7.32, 17.85], [0.98, 11.6, 18.59], [2.95, 1.79, 18.64], [2.95, 6.08, 19.38], [2.95, 10.66, 20.1], [0.98, 0.51, 20.16], [0.98, 7.21, 20.18], [2.95, 3.96, 20.24], [2.97, 12.77, 21.0], [2.95, 8.48, 21.66], [0.98, 4.89, 21.77], [1.16, 0.73, 22.48], [0.99, 9.39, 23.2], [2.95, 6.16, 23.34], [2.97, 12.92, 23.32], [1.06, 2.8, 23.49], [0.98, 7.2, 23.69], [1.01, 11.56, 24.75], [2.92, 2.19, 25.39], [2.93, 10.63, 26.43], [0.95, 0.48, 26.17], [3.01, 12.83, 26.74], [6.87, 6.17, 7.29], [4.91, 7.31, 7.68], [6.87, 3.99, 7.58], [6.87, 8.26, 9.36], [4.91, 4.75, 9.1], [4.91, 0.52, 10.43], [4.91, 9.41, 10.72], [6.87, 6.09, 10.82], [6.88, 12.85, 10.8], [4.91, 2.71, 10.87], [4.91, 7.27, 11.61], [4.91, 11.58, 12.34], [6.88, 1.8, 12.43], [6.88, 6.09, 13.16], [6.88, 10.66, 13.88], [4.91, 0.51, 13.93], [4.91, 7.21, 13.95], [6.88, 3.96, 14.01], [6.88, 12.78, 14.73], [6.88, 8.49, 15.47], [4.91, 4.91, 15.53], [4.91, 0.62, 16.26], [4.91, 9.43, 16.99], [6.88, 6.18, 17.04], [6.88, 12.88, 17.07], [4.91, 2.73, 17.12], [4.91, 7.32, 17.85], [4.91, 11.6, 18.59], [6.88, 1.79, 18.64], [6.88, 6.08, 19.38], [6.88, 10.66, 20.1], [4.91, 0.51, 20.16], [4.91, 7.21, 20.18], [6.88, 3.96, 20.24], [6.88, 12.82, 20.87], [6.87, 8.49, 21.67], [4.91, 4.88, 21.78], [4.84, 0.68, 22.51], [4.9, 9.41, 23.21], [6.87, 6.16, 23.34], [6.86, 12.85, 23.17], [4.82, 2.79, 23.51], [4.91, 7.22, 23.68], [4.89, 11.56, 24.8], [6.88, 1.59, 24.63], [6.89, 10.59, 26.18], [5.0, 0.61, 26.41], [6.9, 12.74, 26.86], [3.97, 10.8, 46.54], [6.51, 12.47, 45.61], [4.46, 8.11, 45.46], [7.8, 8.3, 45.33], [6.15, 7.42, 44.93], [0.08, 10.64, 44.84], [2.28, 7.33, 44.8], [4.09, 10.45, 44.84], [2.36, 9.64, 44.42], [5.89, 9.99, 44.14], [3.68, 12.18, 44.14], [0.65, 12.6, 43.53], [5.9, 7.24, 43.09], [2.62, 7.71, 42.53], [0.52, 10.07, 42.5], [3.96, 10.19, 42.14], [2.25, 9.43, 41.9], [4.27, 12.61, 41.81], [6.2, 9.22, 41.72], [0.36, 12.43, 41.69], [6.52, 11.66, 41.3], [2.05, 11.8, 41.08], [0.08, 7.45, 41.08], [4.67, 7.86, 40.36], [2.05, 9.23, 40.08], [6.72, 9.67, 39.37], [4.64, 11.99, 39.37], [0.22, 12.15, 39.12], [6.37, 11.38, 38.79], [0.5, 7.88, 38.69], [2.46, 11.14, 38.63], [4.45, 7.64, 38.54], [2.74, 6.87, 38.2], [6.17, 7.03, 37.96], [4.11, 9.36, 37.95], [0.91, 9.79, 37.24], [6.15, 11.16, 36.96], [2.96, 11.6, 36.25], [0.89, 7.23, 36.24], [4.32, 7.38, 36.0], [2.61, 6.62, 35.66], [4.61, 9.81, 35.57], [6.56, 6.38, 35.51], [0.69, 9.57, 35.42], [6.84, 8.8, 35.08], [2.42, 8.96, 34.84], [0.35, 11.29, 34.83], [5.02, 11.73, 34.12], [2.4, 6.39, 33.84], [6.97, 6.78, 33.09], [5.02, 9.14, 33.07], [0.53, 9.29, 32.84], [6.7, 8.5, 32.44], [0.85, 11.69, 32.45], [2.78, 8.31, 32.38], [4.78, 11.47, 32.31], [3.06, 10.72, 32.18], [6.5, 10.89, 31.63], [4.44, 6.52, 31.58], [1.16, 6.94, 31.07], [6.48, 8.3, 30.61], [3.09, 8.6, 30.04], [1.54, 10.92, 29.5], [4.5, 11.28, 29.82], [3.24, 10.14, 29.02], [4.82, 7.02, 29.19], [6.97, 10.16, 29.1], [0.98, 6.77, 29.21], [7.14, 12.68, 28.91], [2.69, 13.26, 28.62], [0.68, 8.4, 28.49], [4.84, 9.14, 28.26], [3.97, 4.1, 46.54], [6.51, 5.77, 45.61], [4.46, 1.41, 45.46], [7.8, 1.6, 45.33], [6.15, 0.72, 44.93], [0.08, 3.94, 44.84], [2.28, 0.63, 44.8], [4.09, 3.75, 44.84], [2.36, 2.94, 44.42], [5.89, 3.29, 44.14], [3.68, 5.49, 44.14], [0.65, 5.9, 43.53], [5.9, 0.54, 43.09], [2.62, 1.01, 42.53], [0.52, 3.37, 42.5], [3.96, 3.49, 42.14], [2.25, 2.74, 41.9], [4.27, 5.91, 41.81], [6.2, 2.52, 41.72], [0.36, 5.73, 41.69], [6.52, 4.96, 41.3], [2.05, 5.1, 41.08], [0.08, 0.75, 41.08], [4.67, 1.16, 40.36], [2.05, 2.53, 40.08], [6.72, 2.97, 39.37], [4.64, 5.29, 39.37], [0.22, 5.45, 39.12], [6.37, 4.68, 38.79], [0.5, 1.18, 38.69], [2.46, 4.44, 38.63], [4.45, 0.94, 38.54], [2.74, 0.17, 38.2], [6.17, 0.33, 37.96], [4.11, 2.66, 37.95], [0.91, 3.09, 37.24], [6.15, 4.46, 36.96], [2.96, 4.9, 36.25], [0.89, 0.53, 36.24], [4.32, 0.68, 36.0], [2.61, 13.32, 35.66], [4.61, 3.11, 35.57], [6.56, 13.08, 35.51], [0.69, 2.87, 35.42], [6.84, 2.1, 35.08], [2.42, 2.26, 34.84], [0.35, 4.59, 34.83], [5.02, 5.03, 34.12], [2.4, 13.09, 33.84], [7.03, 0.08, 33.12], [5.01, 2.43, 33.14], [0.53, 2.61, 32.85], [6.69, 1.8, 32.53], [0.85, 5.04, 32.45], [2.8, 1.65, 32.37], [4.78, 4.86, 32.32], [3.1, 4.06, 32.09], [6.46, 4.22, 31.62], [4.44, 13.23, 31.74], [1.24, 0.24, 31.06], [6.42, 1.64, 30.7], [3.36, 2.22, 29.91], [1.26, 4.32, 29.95], [4.63, 4.53, 29.31], [2.89, 3.8, 29.03], [4.85, 0.23, 29.46], [6.92, 3.65, 29.35], [0.96, 0.21, 29.23], [7.16, 5.94, 28.79], [2.58, 6.04, 28.51], [0.57, 1.92, 28.76], [2.83, 3.31, 27.22]], "largest_force_eV_per_A": 0.025}, "notes_on_the_results": {"warnings": ["YCuS₂'s bare levels, and so the dipole, are those of its partly filled plane, and may be far from a real surface's. So may the line-up, where the crystals hardly bond.", "LaNbO₄'s bare levels, and so the dipole, are those of its partly filled plane, and may be far from a real surface's. So may the line-up, where the crystals hardly bond.", "The joined cell has rearranged, moving an atom of O in LaNbO₄ by 2.5 Å, and another search could end elsewhere."]}, "run_times": ["structure search with the learned potential PET-MAD and D3 (240 atoms): 484 s on 16 vCPUs (AMD EPYC).", "r²SCAN+rVV10 potentials and edges of a bulk crystal in our DFT code, 2 runs (12 to 16 atoms): 5 to 7 s each on 16 vCPUs (AMD EPYC).", "HSE06 band edges of a bulk crystal in our DFT code, 2 runs (12 to 16 atoms): 10 to 18 s each on 16 vCPUs (AMD EPYC, Intel Xeon).", "r²SCAN+rVV10 relaxation of a slab in our DFT code, 3 runs (96 to 240 atoms): 90 to 2,732 s each on 16 vCPUs (Intel Xeon).", "r²SCAN+rVV10 single point of a slab in our DFT code (240 atoms): 341 s on 60 vCPUs (Intel Xeon).", "r²SCAN+rVV10 single point of a slab in our DFT code, 2 runs (96 to 144 atoms): 91 to 127 s each on 16 vCPUs (Intel Xeon)."]}